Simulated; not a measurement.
{"formula": "FrGdO2", "space_group": "P6_3/mmc", "property": "refractive index and optical absorption", "method": {"name": "r²SCAN by independent particles, moved to HSE06's gap, without excitons, local fields, phonons or spin–orbit coupling", "program": "dft", "known_error": "We have no test on magnets, and in our tests on 54 other crystals with direct gaps over 1.2 eV, it missed the refractive index measured below the gap by 3% on average."}, "notes": ["In a magnet one shift for all transitions is crude, and those within an ion's own shell, which colour many such crystals, are missing. r²SCAN misplaces the f levels of Gd, so the transitions from or to them are unreliable.", "The onsets share the error of HSE06's gap. In our tests on 150 semiconductors to which it gave 1 to 4 eV, HSE06 missed the measured gap by 0.3 eV on average, and was up to about 1 eV too narrow in ionic ones.", "The remaining notes are on the crystal's structure and ground state.", "Nearly all the compounds of Fr from which the hull is built are copies of like elements' compounds, so a missing competing phase is likelier than usual.", "The gap in r²SCAN is typically 20 to 30% too narrow, by our tests.", "r²SCAN can choose the wrong magnetic order, or give one to a crystal that really has none."], "caution": "Some of these results are doubtful; see the notes after them.", "values": {"refractive_index_at_long_wavelengths": 2.0, "electronic_permittivity": 4.01, "refractive_index_at_589_nm": 2.05, "refractive_index_at_589_nm_by_polarisation": {"across c": 2.07, "along c": 2.0}, "birefringence_at_long_wavelengths": 0.073, "birefringence_at_589_nm": 0.074, "abbe_number": 33, "onset_of_direct_absorption_at_1_per_μm_eV": 4.22, "onset_above_band_gap_eV": 0.26, "onset_of_direct_absorption_at_10_per_μm_eV": 5.18, "direct_absorption_at_589_nm_per_μm": 0, "efficiency_of_an_ideal_solar_cell_0.5_μm_thick_by_direct_absorption_percent": 0.0}, "structure": {"cell": {"a": 3.627, "c": 13.942}, "sites": [["Fr", "2c", "1/3", "2/3", 0.25], ["Gd", "2a", 0, 0, 0], ["O", "4f", "1/3", "2/3", 0.5808]], "relaxed_in": "r²SCAN", "starting_structure": "a guess, made by putting other elements into another crystal's structure, with its cell estimated from like compounds, by learned potentials and a fit to DFT's volumes"}, "ground_state": {"method": "r²SCAN", "program": "dft", "energy_above_hull_meV_per_atom": 6, "magnetic_order": "antiferromagnetic"}, "notes_on_the_results": {"notes": ["Every transition is moved up by 0.84 eV, which makes the least direct gap 3.97 eV, as in HSE06. That is also its band gap.", "The transition across r²SCAN's least direct gap is weak: its Kane energy 2|p|²/m is 0.02 eV, as a mean over polarisations (0.03 across c and 0.00 along c). The first transition at that point whose mean Kane energy is 1 eV or more lies 0.45 eV higher.", "Some polarisation reaches 1 per μm at 4.17 eV, and at 4.56 eV all of them do, a spread of 0.39 eV. By axis, it is first reached at 4.55 eV across c and 4.17 eV along c.", "Up to 11 eV, the mean ε₂, smoothed by 0.1 eV, has peaks of 4.1 at 7.4 eV and 4.0 at 9.0 eV.", "The order of its spins splits polarisations that the given structure makes alike, so the spread of the onsets is unsure, and the birefringence may owe something to that order."]}, "run_times": {"this_property": ["HSE06 single point with band energies (16 atoms, 20 k-points, bands at 9 k-points, spin-polarised): 52 s on 32 vCPUs (Intel Xeon).", "r²SCAN single point with independent-particle optics, 2 runs (16 atoms, 150 k-points, spin-polarised): 40 s (1 k-point for the optics, 78 empty bands) and 49 min (110 empty bands, k·p interpolation between the k-points) on 16 vCPUs (Intel Xeon).", "Together these used 14 vCPU-hours."]}}